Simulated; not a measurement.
{"formula": "Ba4HfRu3O12", "space_group": "R-3m", "property": "phonon spectrum", "method": {"name": "harmonic phonons by finite displacements in r²SCAN", "program": "The DFT code for the forces and phonopy 4.13 for the interpolation, with our own scripts for the force constants and sums", "known_error": "In our tests of r²SCAN on magnetic insulators, mostly with a U, the highest optical frequency at Γ, without any longitudinal shift, was typically 1% from the measured one and at worst 35% (17 crystals), and the entropy, which lacks the spins' part, up to 22% too low (4)."}, "notes": ["The force constants are from frozen waves at 6 distinct wavevectors, on a superlattice that is at least 11 Å across.", "Its magnetic state has less symmetry than its space group, as has any distortion that comes with it, which can split modes, and where it makes two kinds of one named point, the softer is listed.", "The LO–TO splitting is from Born charges and ε∞ found by perturbation theory with PBEsol+U, on the crystal as relaxed in PBEsol+U, with a U of 3.5 eV on Ru, so the longitudinal modes and the highest frequency are less sure than the rest.", "The sums over the modes are given whether or not the crystal survives to each temperature, and leave out anharmonicity, thermal expansion and the spins' part.", "An instability between the calculated wavevectors could be missed, as could a weak one to a uniform strain.", "The Debye temperature is that of a Debye spectrum with the same mean frequency, and can lie far from the usual one, which rests on the sound waves.", "The dispersion's lines are in the reciprocal axes of the conventional cell, and run from Γ up to the wave that doubles the primitive cell. A point with * is interpolated, which is least sure for the lowest branches, and can make a real mode imaginary. At ζ = 0 the longitudinal modes have their shift for that direction. The moments make some equivalent directions unlike. Each line is only one of those, and its indices don't say which.", "Wavevectors q are in the reciprocal axes of the conventional cell.", "The values leave out spin–orbit coupling.", "The remaining notes are on the crystal's structure and ground state.", "The magnetic orders were compared without spin–orbit coupling, which is strong on Ru, and can change which is lowest.", "r²SCAN can choose the wrong magnetic order, or give one to a crystal that really has none."], "caution": "The crystal's structure or ground state is in some doubt; see the notes after the results.", "values": {"has_imaginary_modes": false, "highest_frequency_cm-1": 810, "optical_frequencies_at_gamma_cm-1": [70, 80, 80, 82, 82, 82, 94, 95, 102, 102, 107, 124, 124, 126, 126, 131, 132, 183, 194, 195, 210, 211, 216, 223, 246, 261, 261, 263, 283, 298, 299, 312, 313, 341, 343, 348, 361, 362, 380, 417, 417, 432, 432, 436, 455, 510, 526, 526, 536, 537, 574, 574, 606, 606, 631, 634, 810], "frequencies_at_zone_boundary_cm-1": {"q = (0, 0, 3/2)": [34, 34, 55, 55, 69, 73, 86, 92, 92, 95, 99, 99, 112, 112, 124, 124, 129, 133, 137, 138, 143, 159, 201, 201, 215, 216, 261, 262, 262, 266, 271, 295, 296, 318, 318, 321, 336, 339, 364, 364, 366, 384, 417, 417, 432, 432, 436, 452, 516, 517, 550, 550, 580, 580, 599, 599, 607, 628, 681, 810], "q = (1/2, 0, 1/2)": [60, 66, 73, 75, 79, 85, 93, 94, 96, 96, 98, 109, 112, 124, 126, 133, 143, 146, 158, 171, 182, 200, 208, 218, 221, 227, 243, 252, 262, 278, 289, 305, 306, 323, 324, 328, 333, 334, 344, 359, 370, 387, 417, 423, 430, 435, 437, 447, 517, 519, 549, 549, 556, 576, 589, 592, 613, 625, 677, 792], "q = (0, 1/2, 1)": [61, 64, 75, 77, 80, 83, 92, 94, 95, 96, 97, 103, 113, 126, 129, 130, 139, 161, 171, 173, 182, 191, 195, 202, 203, 237, 263, 265, 268, 270, 290, 294, 303, 310, 323, 328, 331, 334, 341, 352, 363, 388, 416, 423, 424, 431, 442, 448, 506, 523, 540, 553, 553, 571, 589, 604, 605, 625, 685, 792]}, "dispersion_cm-1": {"(ζ, 0, 0)": {"ζ = 0": [0, 0, 0, 70, 80, 81, 82, 82, 82, 94, 95, 102, 102, 107, 124, 126, 126, 131, 132, 140, 183, 194, 195, 210, 216, 223, 240, 246, 261, 261, 263, 283, 299, 312, 313, 328, 342, 347, 349, 361, 362, 380, 417, 418, 432, 432, 436, 455, 510, 526, 526, 537, 570, 574, 606, 606, 631, 634, 672, 810], "ζ = 3/4*": [51, 54, 63, 72, 77, 85, 90, 93, 93, 99, 101, 103, 112, 116, 121, 129, 136, 140, 153, 155, 158, 189, 194, 208, 222, 232, 242, 245, 274, 280, 286, 288, 299, 313, 322, 331, 333, 338, 354, 356, 374, 380, 417, 422, 426, 432, 439, 450, 519, 526, 546, 548, 557, 577, 586, 595, 624, 628, 679, 802], "ζ = 3/2": [61, 64, 75, 77, 80, 83, 92, 94, 95, 96, 97, 103, 113, 126, 129, 130, 139, 161, 171, 173, 182, 191, 195, 202, 203, 237, 263, 265, 268, 270, 290, 294, 303, 310, 323, 328, 331, 334, 341, 352, 363, 388, 416, 423, 424, 431, 442, 448, 506, 523, 540, 553, 553, 571, 589, 604, 605, 625, 685, 792]}, "(ζ, ζ, 0)": {"ζ = 0": [0, 0, 0, 70, 80, 82, 82, 82, 82, 94, 95, 102, 102, 107, 124, 126, 126, 131, 132, 140, 183, 194, 195, 210, 216, 223, 241, 246, 261, 261, 263, 283, 298, 312, 313, 328, 342, 347, 350, 361, 362, 380, 417, 418, 432, 432, 436, 455, 510, 526, 526, 536, 570, 574, 606, 606, 631, 634, 673, 810], "ζ = 1/3*": [60, 65, 72, 78, 79, 90, 91, 94, 95, 97, 103, 108, 113, 121, 138, 142, 152, 161, 168, 174, 181, 186, 201, 202, 217, 232, 257, 260, 274, 284, 288, 293, 313, 320, 321, 323, 327, 332, 351, 361, 367, 374, 420, 422, 423, 438, 440, 444, 509, 536, 540, 550, 561, 571, 575, 609, 610, 617, 683, 787], "ζ = 1/2": [61, 64, 75, 77, 80, 83, 92, 94, 95, 96, 97, 103, 113, 126, 129, 130, 139, 161, 171, 173, 182, 191, 195, 202, 203, 237, 263, 265, 268, 270, 290, 294, 303, 310, 323, 328, 331, 334, 341, 352, 363, 388, 416, 423, 424, 431, 442, 448, 506, 523, 540, 553, 553, 571, 589, 604, 605, 625, 685, 792]}, "(0, 0, ζ)": {"ζ = 0": [0, 0, 0, 79, 80, 80, 82, 82, 82, 94, 101, 102, 102, 107, 124, 124, 126, 126, 131, 132, 194, 195, 196, 210, 211, 216, 223, 246, 261, 261, 283, 298, 299, 312, 313, 330, 341, 343, 349, 361, 362, 380, 417, 417, 432, 432, 445, 455, 526, 526, 536, 537, 574, 574, 589, 606, 606, 634, 674, 810], "ζ = 3/4*": [17, 17, 47, 68, 68, 78, 82, 90, 90, 94, 100, 100, 105, 117, 117, 120, 125, 126, 134, 134, 174, 187, 198, 198, 212, 213, 246, 255, 261, 261, 279, 296, 297, 315, 316, 328, 339, 341, 357, 362, 363, 383, 417, 417, 432, 432, 441, 454, 520, 520, 544, 545, 576, 576, 595, 603, 603, 633, 677, 810], "ζ = 3/2": [34, 34, 55, 55, 69, 73, 86, 92, 92, 95, 99, 99, 112, 112, 124, 124, 129, 133, 137, 138, 143, 159, 201, 201, 215, 216, 261, 262, 262, 266, 271, 295, 296, 318, 318, 321, 336, 339, 364, 364, 366, 384, 417, 417, 432, 432, 436, 452, 516, 517, 550, 550, 580, 580, 599, 599, 607, 628, 681, 810]}}, "density_of_states": {"bin_width_cm-1": 50, "percent_of_modes": [1, 17, 13, 7, 7, 9, 10, 6, 10, 0, 6, 7, 4, 2, 0, 1, 1]}, "mean_frequency_cm-1": 301, "mean_frequency_by_element_cm-1": {"Ba": 93, "Hf": 160, "Ru": 264, "O": 392}, "debye_temperature_of_the_mean_frequency_K": 578, "widest_gap_cm-1": 102, "branch_groups": [{"branches": 42, "range_cm-1": [0, 388], "kinetic_energy_percent": {"O": 47, "Ba": 29, "Ru": 17}}, {"branches": 6, "range_cm-1": [416, 455], "kinetic_energy_percent": {"O": 87, "Ru": 13}}, {"branches": 10, "range_cm-1": [504, 634], "kinetic_energy_percent": {"O": 91}}, {"branches": 1, "range_cm-1": [670, 685], "kinetic_energy_percent": {"O": 98}}, {"branches": 1, "range_cm-1": [787, 810], "kinetic_energy_percent": {"O": 97}}], "zero_point_energy_meV_per_atom": 56.0, "vibrational_free_energy_meV_per_atom": {"50 K": 56, "100 K": 53, "200 K": 41, "298 K": 20, "600 K": -82, "1000 K": -273}, "vibrational_entropy_J_per_K_mol_atoms": {"50 K": 2.3, "100 K": 7.2, "200 K": 16.5, "298 K": 24.0, "600 K": 39.5, "1000 K": 51.8}, "isochoric_heat_capacity_J_per_K_mol_atoms": {"50 K": 4.6, "100 K": 10.0, "200 K": 16.9, "298 K": 20.3, "600 K": 23.5, "1000 K": 24.4}, "isochoric_specific_heat_at_298_K_J_per_g_K": 0.332, "mean_on_site_force_constant_N_per_m": {"Ba": 80, "Hf": 324, "Ru": 534, "O": 171}, "rms_displacement_along_one_axis_at_298_K_Å": {"Ba": 0.091, "Hf": 0.06, "Ru": 0.06, "O": 0.09}, "rms_displacement_along_one_axis_at_0_K_Å": {"Ba": 0.038, "Hf": 0.027, "Ru": 0.03, "O": 0.059}, "rms_displacement_by_axis_at_298_K_Å": {"Ba": {"c": 0.1, "perpendicular to c": 0.086}, "Hf": {"c": 0.058, "perpendicular to c": 0.06}, "Ru": {"c": 0.056, "perpendicular to c": 0.062}, "O": {"c": 0.089, "perpendicular to c": 0.09}}}, "structure": {"cell": {"a": 5.8, "c": 28.844}, "sites": [["Ba", "6c", 0, 0, 0.1288], ["Ba", "6c", 0, 0, 0.2867], ["Hf", "3a", 0, 0, 0], ["Ru", "3b", 0, 0, 0.5], ["Ru", "6c", 0, 0, 0.4125], ["O", "18h", 0.1553, 0.8447, 0.4555], ["O", "18h", 0.1641, 0.8359, 0.6259]], "relaxed_in": "r²SCAN", "starting_structure": "a guess, made by putting other elements into another crystal's structure, and relaxing or resizing it with learned potentials"}, "ground_state": {"method": "r²SCAN", "program": "dft", "energy_above_hull_meV_per_atom": 0, "magnetic_order": "antiferromagnetic", "kind_of_order_is_decided_in_this_method": false}, "notes_on_the_results": {"notes": ["The optical frequencies at Γ are without the shift of the longitudinal modes, which takes none above the highest.", "The zone's boundary is listed only where a wave doubles the cell. The softest mode there has 36% of its kinetic energy on Ba, 25% on Hf, 20% on O and 19% on Ru, and moves the atoms mostly perpendicular to c.", "The forces are those of its calculated antiferromagnetic order at 0 K.", "The remaining notes are on the crystal's structure and ground state.", "The magnetic order is undecided, since the states that were compared may fill their orbitals differently.", "Without a U, the gap in r²SCAN of a compound with moments on an open d shell can be several times too narrow."]}, "run_times": {"this_property": ["r²SCAN single point, 160 runs (spin-polarised): from 1.7 min (40 atoms, 96 k-points) to 9.2 min (80 atoms, 48 k-points) on 16 vCPUs (AMD EPYC), summing to 14 h.", "PBEsol+U single point, 2 runs (40 atoms, 16 k-points, spin-polarised): 44 to 56 s each on 4 vCPUs (AMD EPYC).", "PBEsol+U single point (40 atoms, 96 k-points, spin-polarised): 78 s on 16 vCPUs (AMD EPYC).", "PBEsol+U search for the lowest filling of the orbitals (40 atoms, 9 k-points, spin-polarised, light settings): 5.0 min on 16 vCPUs (AMD EPYC).", "PBEsol+U relaxation, 3 runs (40 atoms, spin-polarised): from 82 s (32 k-points, 5 steps) to 2.5 min (32 k-points, 14 steps) on 16 vCPUs (AMD EPYC), summing to 5.3 min.", "PBEsol+U single point with band energies, 3 runs (40 atoms, 80 k-points, spin-polarised): from 81 s (bands at 27 k-points) to 3.4 min (bands at 110 k-points) on 16 vCPUs (AMD EPYC), summing to 6.3 min.", "PBEsol+U DFPT permittivity and Born charges with their ground state (40 atoms, 80 k-points, 96-point k-mesh for the field's response in a reduced basis, spin-polarised): 18 min on 32 vCPUs (Intel Xeon).", "phonopy, phonon spectrum and thermal properties from given force constants (20 atoms): 5 s on 4 vCPUs (AMD EPYC).", "phonopy, phonon density of states from given force constants (20 atoms): 3 s on 4 vCPUs (AMD EPYC).", "phonopy, phonon dispersion from given force constants (20 atoms): 2 s on 4 vCPUs (AMD EPYC).", "Together these used 235 vCPU-hours."]}}